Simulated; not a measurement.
{"formula": "ThTeS", "space_group": "Pnma", "property": "Bader charges", "method": {"name": "r²SCAN+rVV10, with Bader's analysis of the density", "program": "our DFT code", "known_error": "In our tests on over 100 crystals, our DFT code's and VASP's mean charges of an element differed by 0.01 e in the median, and by about 0.3 e at most, in perchlorates, where our DFT code's match a calculation with all the electrons."}, "notes": ["A Bader charge is not an oxidation state: in a salt it's usually smaller, and in an alloy it also counts how the atoms share the space.", "Our own script averages the atoms' charges, and gives any maximum of the density on a bond between two like atoms of a non-metal or metalloid to those atoms.", "The values leave out spin–orbit coupling.", "The remaining notes are on the crystal's structure and ground state.", "The ground state's two gaps alone don't show whether spin–orbit coupling has inverted the bands.", "With spin–orbit coupling a gap in r²SCAN+rVV10 is usually too narrow, unless the bands are inverted, so it needn't be nearer the real one than the gap without."], "caution": "The crystal's structure or ground state is in some doubt; see the notes after the results.", "structure": {"cell": {"a": 7.849, "b": 4.475, "c": 8.983}, "sites": [["Th", "4c", 0.2129, 0.25, 0.1222], ["Te", "4c", 0.4715, 0.25, 0.8367], ["S", "4c", 0.3545, 0.25, 0.4317]], "relaxed_in": "r²SCAN+rVV10", "starting_structure": "a guess, made by putting other elements into another crystal's structure, and relaxing or resizing it with learned potentials"}, "values": {"mean_charges_e": {"Th": 2.21, "Te": -0.99, "S": -1.22}, "mean_basin_volumes_Å3": {"Th": 21.2, "Te": 34.1, "S": 23.6}}, "ground_state": {"method": "r²SCAN+rVV10", "program": "our DFT code", "energy_above_hull_meV_per_atom": 0, "magnetic_order": "none"}, "notes_on_the_results": {"notes": ["The remaining notes are on the crystal's structure and ground state.", "In r²SCAN+rVV10, a gap as narrow as this crystal's is often half the real one, or less."]}, "run_times": {"this_property": ["Our DFT code, r²SCAN+rVV10 single point with Bader charges (12 atoms, 144 k-points): 51 s on 4 vCPUs (Intel Xeon)."]}}